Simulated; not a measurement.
{"property": "nucleation of a metal on a surface: a small cluster, flat against heaped", "metal": "Ir", "atoms": 3, "substrate": "Pt(111)", "series": ["Ir clusters on Pt(111), by the number of atoms", "Clusters of 3 atoms on Pt(111), by the metal", "Clusters of 3 Ir atoms, by the substrate"], "slab": "The slab was cut from the bulk crystal, and its lowest 32 atoms are held. Its cell has 64 atoms.", "method": "Plane-wave PAW DFT, with a dipole correction, a 3×3 k-mesh and 0.15 eV of Gaussian smearing, from which the energies are extrapolated to none. r²SCAN+rVV10 (cutoff 570 eV) chose the structures. RPBE (420 eV) and PBEsol (420 eV) relaxed those again wherever they give a value, with no wider search. Each of these has its own lattice constant. In the DFT code each final energy had a search for lower electronic states with collinear spins, which doesn't try every magnetic order. There is no spin–orbit, zero-point or thermal term, and no vibrations were calculated. The free atom is in each method's lowest state, which needn't be the real atom's.", "search": "The learned potentials PET-MAD-S v1.6.0 and PET-OMat-S v1.0.0 (with D3) relaxed 220 random, grown and altered starts, and any that split or came within 4.3 Å of its periodic image was dropped. r²SCAN+rVV10 at 450 eV on a 2×2 k-mesh shifted off Γ began to relax 10 of their low structures, and went on with 7, of which 4 had the full settings. A potential also chose some of the relaxations' steps, but every structure here ends on DFT's own forces (at most 0.06 eV/Å, or 0.08 in the other relaxed methods).", "definitions": "A cluster is heaped if an atom sits on top of others, or stands over 1.2 Å above one and clearly further from the slab, so an upright one counts. Any other is called flat, and can be tilted, puckered or even three-dimensional. Either may be a saddle. One under which a bond of the slab has parted counts apart, as reacted. Reactions, alloying and defects weren't searched for. But for their difference, the energies are of the lower of flat and heaped, and a positive binding is a gain.", "known_errors": "This method missed our own marks against measurements. In r²SCAN+rVV10, dimers' binding on metals had a median error of 47% (0.09 eV; always guessing the measured median gives 34%), too strong in 6 of 14, with the right sign in 10 of 11 changes over 0.1 eV. Lone atoms' binding, nearly all on metals, had a median error of 26% (0.53 eV; always guessing the measured median gives 15%), too strong in 21 of 26, with the right sign in 48 of 62 changes over 0.1 eV. Whether the flat cluster of six is the lower gave the observed wetting in 50 of 59 pairs, and wrongly said 'wets' in 9 and 'does not wet' in 0, while guessing that metals alone are wetted gets 50. No nitride, silica or passivated face was among these. A search of twice the effort from another seed, on 25 random pairs of this sort, ended over 0.1 eV lower for 8 of 129 structures and as much higher for 1 (by at most 1.2 eV, or 11% of that one's binding against free atoms). It found 6 forms that the first hadn't, and missed 3. With a denser mesh (and a metal one layer thicker) or a wider sheet, the binding per atom of 12 clusters of four against free atoms moved by at most 0.09 eV (2%). Heaped less flat moved by at most 0.11 eV (10% of its mean size), but for one case whose new search missed the lowest heap, by 2.0 eV.", "doubts": ["Some of these results are doubtful; see the notes after them."], "energies_eV": {"heaped less flat, for the whole cluster (positive if flat is lower)": {"r²SCAN+rVV10": 1.12, "RPBE": 0.79, "PBEsol": 1.12}, "binding per atom, against lone adatoms": {"r²SCAN+rVV10": 0.73, "RPBE": 0.68, "PBEsol": 0.9}, "binding of the last atom, against a lone adatom": {"r²SCAN+rVV10": 1.2, "RPBE": 1.17, "PBEsol": 1.5}, "energy per atom over the bulk metal": {"r²SCAN+rVV10": 1.81, "RPBE": 1.54, "PBEsol": 1.89}, "binding per atom, against free atoms": {"r²SCAN+rVV10": 5.76, "RPBE": 4.99, "PBEsol": 6.48}}, "agreement_on_the_sign": {"heaped less flat, for the whole cluster (positive if flat is lower)": "all 3 methods agree", "binding per atom, against lone adatoms": "all 3 methods agree"}, "structures_in_r²SCAN+rVV10": {"surface_cell_ang": [[11.1, 0.0], [5.55, 9.62]], "flat": {"shape": "a line", "raised_atoms": 0, "distances_between_neighbours_ang": [2.39, 2.39], "each_atom's_nearest_in_the_slab_ang": ["Pt 2.49, Pt 2.61, Pt 2.61", "Pt 2.49, Pt 2.53, Pt 2.70", "Pt 2.49, Pt 2.53, Pt 2.70"], "heights_over_the_clean_slab's_highest_atom_but_H_ang": [1.82, 1.97, 1.97], "largest_move_of_a_slab_atom_but_H_ang": 0.22, "bader_charge_e": 0.16, "atoms'_Hirshfeld_moments_muB": [0.1, 0.4, 0.4], "moment_of_the_cell_muB": 1.5, "work_function_eV": 5.11, "binding_within_the_cluster_lifted_off_and_frozen_eV": 7.1, "binding_of_that_frozen_cluster_to_the_slab_eV": 10.19, "distance_to_its_periodic_image_ang": 6.3, "atoms_from_its_middle_ang": ["Ir 0.00 -0.01 -0.10", "Ir 2.38 0.01 0.05", "Ir -2.38 0.01 0.05"], "nearest_slab_atoms_ang": ["Pt 0.00 1.67 -1.93", "Pt -2.76 1.60 -1.83", "Pt 2.76 1.60 -1.83", "Pt -1.41 -1.13 -1.99", "Pt 1.41 -1.13 -1.99", "Pt -4.18 -0.94 -1.73", "Pt 4.19 -0.94 -1.73"]}, "heaped": {"shape": "planar", "raised_atoms": 1, "distances_between_neighbours_ang": [2.34, 2.34, 2.61], "each_atom's_nearest_in_the_slab_ang": ["Pt 2.48, Pt 2.50, Pt 2.57", "Pt 2.48, Pt 2.50, Pt 2.57", "Pt 3.92"], "heights_over_the_clean_slab's_highest_atom_but_H_ang": [1.84, 1.84, 3.76], "largest_move_of_a_slab_atom_but_H_ang": 0.25, "bader_charge_e": 0.27, "atoms'_Hirshfeld_moments_muB": [0.6, 0.6, 0.9], "moment_of_the_cell_muB": 5.7, "work_function_eV": 5.04, "binding_within_the_cluster_lifted_off_and_frozen_eV": 7.8, "binding_of_that_frozen_cluster_to_the_slab_eV": 8.38, "distance_to_its_periodic_image_ang": 8.5, "atoms_from_its_middle_ang": ["Ir -0.57 -1.18 -0.64", "Ir 0.74 1.08 -0.64", "Ir -0.17 0.10 1.28"], "nearest_slab_atoms_ang": ["Pt 0.87 -2.11 -2.43", "Pt 2.26 0.30 -2.43", "Pt -2.17 -2.06 -2.36", "Pt 0.70 2.91 -2.36", "Pt -0.87 0.50 -2.55"]}}, "lone_adatom": {"binding_against_the_free_atom_eV": {"r²SCAN+rVV10": 5.04, "RPBE": 4.31, "PBEsol": 5.58}, "in_r²SCAN+rVV10": {"each_atom's_nearest_in_the_slab_ang": ["Pt 2.43, Pt 2.43, Pt 2.43"], "heights_over_the_clean_slab's_highest_atom_but_H_ang": [1.67], "largest_move_of_a_slab_atom_but_H_ang": 0.25, "bader_charge_e": 0.13, "atoms'_Hirshfeld_moments_muB": [1.4], "moment_of_the_cell_muB": 8.5, "work_function_eV": 5.34}}, "free_atom's_unpaired_electrons": {"r²SCAN+rVV10": 3.0, "RPBE": 3.0, "PBEsol": 3.0}, "bulk_metal_cohesive_energy_eV": {"r²SCAN+rVV10": 7.58, "RPBE": 6.53, "PBEsol": 8.38}, "clean_slab_in_r²SCAN+rVV10": {"work_function_eV": 5.83}, "other_runs": "Those of the lone adatom, the clean slab and the other references are in this pair's record of two atoms, and each smaller cluster's in its own.", "notes_on_the_results": {"doubts": ["Under the lone adatom, the slab's own moment changed by +7 μB in r²SCAN+rVV10.", "The program questioned the state or energy of the flat cluster of 2 in r²SCAN+rVV10 (unconfirmed_state), the flat cluster in r²SCAN+rVV10 (unconfirmed_state) and the clean slab in r²SCAN+rVV10 (unconfirmed_nonmagnetic_state)."]}, "run_times": ["search for a cluster's structures on the learned potential PET-MAD-S v1.6.0 (67 atoms): 521 s on 8 vCPUs (AMD EPYC).", "search for a cluster's structures on the learned potential PET-OMat-S v1.0.0 (67 atoms): 226 s on 8 vCPUs (AMD EPYC).", "r²SCAN+rVV10 points of a first look at a cluster (first steps chosen on PET-MAD-S v1.6.0, corrected to them), in the DFT code, 8 runs (67 atoms): 240 to 986 s each on 8 vCPUs (AMD EPYC, Intel Xeon).", "r²SCAN+rVV10 points of a first look at a cluster (first steps chosen on PET-OMat-S v1.0.0, corrected to them), in the DFT code, 2 runs (67 atoms): 252 to 342 s each on 8 vCPUs (AMD EPYC).", "r²SCAN+rVV10 points that relax a cluster (first steps chosen on PET-MAD-S v1.6.0, corrected to them), in the DFT code (67 atoms): 378 s on 8 vCPUs (AMD EPYC).", "r²SCAN+rVV10 points that relax a cluster, with the search for lower states (first steps chosen on PET-MAD-S v1.6.0, corrected to them), in the DFT code, 4 runs (67 atoms): 1,151 to 3,369 s each on 16 vCPUs (AMD EPYC, Intel Xeon).", "RPBE points that relax a cluster, with the search for lower states (first steps chosen on PET-MAD-S v1.6.0, corrected to them), in the DFT code, 2 runs (67 atoms): 586 to 1,127 s each on 16 vCPUs (Intel Xeon).", "PBEsol points that relax a cluster, with the search for lower states (first steps chosen on PET-MAD-S v1.6.0, corrected to them), in the DFT code, 2 runs (67 atoms): 264 to 407 s each on 16 vCPUs (AMD EPYC).", "r²SCAN+rVV10 single points of a cluster lifted off its slab, with the search for lower states, in the DFT code, 2 runs (3 atoms): 260 to 1,047 s each on 8 vCPUs (AMD EPYC, Intel Xeon)."]}